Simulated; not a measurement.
{"reaction": "Sc(Me-amd)Cp2 + CH3OH → Sc(Me-amd)(CH3O)Cp + CpH", "what": "Protolysis in the gas: the CH3O of CH3OH takes the place of Cp on Sc, and that leaves with its H.", "abbreviations": {"Me-amd": "N,N'-dimethylacetamidinate, C4H9N2", "CpH": "cyclopentadiene, C5H6", "Cp": "cyclopentadienyl, C5H5"}, "about": "One reaction of two uncharged molecules in the gas. The first is a precursor for atomic layer or chemical vapour deposition, a fragment of one or the product of its earlier exchanges, and the other a co-reactant, etchant, by-product or radical that it may meet. Such reactions run where doses overlap, and are only analogues of those on a surface. The reaction was listed by rule, so the same pair may react faster in another way, and its molecules may never have been made. Each is taken as a monomer, though some, such as BH3 and many of Al's, dimerise. Formulas show which atoms are joined, and no multiple bonds.", "method": {"program": "PySCF 2.15.1, in Gaussian basis sets with density fitting. Elements beyond Kr have scalar-relativistic core potentials, and lighter ones no relativity.", "search": "The learned potential OrbMol-v2 searched each molecule's shapes, conformers and spins. It sought the path from random guesses with the bonds half made, and by drawing the free molecules together, and followed each saddle down on both sides. Isomers of one complex are taken to interconvert freely.", "structures": "The lowest few forms of each molecule and the lowest path's saddles were relaxed in ωB97X-D3(BJ), in def2-TZVP with def2-SVP on C and H. So were that path's intermediates, and the reactants' complex and the deepest one where the potential binds them by over 34 kJ/mol, in one whole spin. That functional also gave the harmonic vibrations (by finite differences), the dipoles, the Mayer bond orders and the Hirshfeld charges, whose free atoms are spherical, spin-restricted Hartree–Fock ones.", "energies": "Single points on those structures in def2-TZVPD, with no counterpoise correction. ωB97M-V is the main method, and each molecule has the spin that is lowest in it. Open shells are unrestricted, and so is a singlet saddle, pair's complex or molecule with a partly filled d shell, where ωB97X-D3(BJ) finds that lower. Those states were tested for stability only in that functional, from which the others start. The d⁰ molecules of Cr, Ru and Os were tested too, unless a doubt says otherwise, but are taken as open shells only where all four functionals prefer that by 8 kJ/mol or more, since exact exchange favours it. Other singlet molecules are restricted and untested. r²SCAN has no exact exchange, and usually puts barriers too low. Spin–orbit coupling is left out, but for the levels of free O, OH and halogen atoms, which are from separate first-order PBE0 runs in our DFT code.", "thermal_terms": "Ideal gases at 1 bar, of rigid rotors with unscaled harmonic vibrations, each in one conformer. The entropy of modes under about 100 cm⁻¹ is damped by Grimme's formula. All the methods share these terms.", "rates": "Transition-state theory from the free reactants over each saddle, with Eckart's tunnelling. That is in series with their meeting, as hard spheres 5 Å across, and with the products' parting, by detailed balance with such a meeting (or for a single product, with its falling apart at kT/h). They're forward rates, in the limit of high pressure, with any complex in a steady state. An error of 10 kJ/mol changes one eightfold at 300 °C. The shared entropies' error can be tenfold too, and isn't in the spread."}, "known_errors": ["Against measurements on small molecules, ωB97M-V missed three of our five marks. Its reaction enthalpies are off by 7 kJ/mol on average (8%) in 27 cases with no transition metal, which passed, and by 20 (24%) in 14 with one, which missed. Its 16 rates of abstraction are off threefold on average, which passed. Its 12 other rates are off twentyfold, and their changes between like cases by 106%, which missed. The worst are its only two of transition metals: Ti(NMe2)4 with NH3 is ten million times too slow, for no known reason, and Fe(CO)4 with H2, which changes spin, 20,000 times too fast. Its 20 activation energies are off by 7 kJ/mol (42%), which missed. In that order CCSD(T), which lacks that Ti case, is off by 6%, 16%, elevenfold, eightfold and 21%. Four more cases have no calculated rate. Nearly all the rates are of silanes and germanes, and none is of Mo, W, Ru, Rh or Ir, nor of an exchange between centres, a silylation, an addition to an oxo or a transfer of O.", "In 47 random cases with a rate, most of them small, a separate search from other random starts gave one over ten times higher in 1 (2%), by 300,000 times, and over ten times lower in 2.", "DFT refines only the potential's lowest saddle for a stage, unless that fails. "], "molecules": {"Sc(Me-amd)Cp2": {"spin": "singlet", "reacting_bonds": ["Sc–C 2.47 Å, order 0.37; summed over that group's 5 donor atoms, 1.74"], "charges_e": ["Sc +0.42"], "dipole_D": 2.59, "symmetry_number": 1}, "CH3OH": {"spin": "singlet", "reacting_bonds": ["H–O 0.96 Å, order 0.98"], "dipole_D": 1.78, "symmetry_number": 1}, "Sc(Me-amd)(CH3O)Cp": {"spin": "singlet", "reacting_bonds": ["Sc–O 1.88 Å, order 0.88"], "charges_e": ["Sc +0.53"], "dipole_D": 2.72, "symmetry_number": 1}, "CpH": {"spin": "singlet", "reacting_bonds": ["H–C 1.11 Å, order 0.92"], "dipole_D": 0.49, "symmetry_number": 2}}, "reaction_enthalpy_at_298_K_kJ_mol": {"ωB97M-V": 21.3, "PW6B95-D3(BJ)": 27.7, "PBE0-D3(BJ)": 21.9, "r²SCAN-D4": 16.8, "range": "10.9 kJ/mol, 50% of their mean size", "signs": "agree"}, "of_which_zero_point_kJ_mol": -4.0, "reaction_entropy_at_298_K_J_mol_K": 23.8, "ωB97M-V_reaction_free_energy_at_1_bar_kJ_mol": {"100 °C": 12.7, "200 °C": 10.9, "300 °C": 9.2, "400 °C": 7.6}, "paths": [{"whole_spin": "singlet", "tries": 184, "path": "The lowest found. A lower one may exist.", "stages": [{"saddle_between": "the reactants' complex and the products' complex, by descents on the potential, whose saddle is like this one", "imaginary_mode_cm-1": "1113i", "enthalpy_over_the_free_reactants_at_298_K_kJ_mol": {"ωB97M-V": 41.5, "PW6B95-D3(BJ)": 50.0, "PBE0-D3(BJ)": 35.0, "r²SCAN-D4": 23.8, "range": "26.2 kJ/mol, 70% of their mean size", "signs": "agree"}, "of_which_zero_point_kJ_mol": -9.7, "entropy_at_298_K_J_mol_K": -178.5, "parting": ["Sc–C 2.61 Å, order 0.31; summed over that group's 5 donor atoms, 0.60", "H–O 1.33 Å, order 0.31"], "forming": ["Sc–O 2.04 Å, order 0.58", "H–C 1.32 Å, order 0.56"], "charge_on_the_first_reactants_atoms_e": 0.07, "structure_Å": "Sc 0.00 0.00 0.00; C -2.17 0.14 -2.68; H -3.16 0.62 -2.80; H -1.45 0.75 -3.24; H -2.22 -0.85 -3.17; N -1.76 0.05 -1.30; C -2.47 -0.60 -0.40; C -3.77 -1.29 -0.74; H -4.42 -0.62 -1.32; H -4.32 -1.62 0.15; H -3.56 -2.17 -1.37; N -1.91 -0.65 0.80; C -2.42 -1.46 1.88; H -1.76 -1.36 2.75; H -3.43 -1.15 2.21; H -2.47 -2.54 1.63; C 1.87 -1.04 -1.25; H 2.39 -0.46 -2.01; C 0.74 -1.87 -1.46; H 0.24 -2.04 -2.41; C 0.38 -2.43 -0.21; H -0.46 -3.10 -0.03; C 1.28 -1.95 0.77; H 1.25 -2.17 1.84; C 2.21 -1.09 0.13; H 3.01 -0.53 0.62; C 0.69 2.10 -1.38; H 0.64 1.46 -2.27; C 1.82 2.33 -0.62; H 2.80 1.86 -0.74; C 1.45 3.22 0.47; H 2.18 3.79 1.05; C 0.09 3.66 0.18; H -0.48 4.36 0.80; C -0.38 2.94 -0.89; H -1.40 2.97 -1.29; C -0.36 1.44 2.75; H -0.24 2.52 2.98; H -1.42 1.26 2.52; H -0.08 0.87 3.65; O 0.47 1.09 1.66; H 1.06 2.19 1.19"}]}], "rates": {"°C": [100, 200, 300, 400], "log10_rate_constant_cm3_per_molecule_and_s": {"ωB97M-V": [-21.2, -20.0, -19.1, -18.5], "PW6B95-D3(BJ)": [-22.4, -20.9, -19.9, -19.2], "PBE0-D3(BJ)": [-20.4, -19.3, -18.6, -18.0], "r²SCAN-D4": [-18.8, -18.1, -17.5, -17.1], "range": [3.6, 2.8, 2.4, 2.1]}, "ωB97M-V_log10_chance_per_collision": [-11.9, -10.7, -9.9, -9.3], "ωB97M-V_limited_at_300_°C_by": "a saddle", "ωB97M-V_tunnelling_factor_at_the_highest_saddle": [2.3, 1.7, 1.4, 1.3]}, "run_times": ["search over shapes, conformers and spins, with the learned potential OrbMol-v2, 2 runs (31 to 36 atoms): 137 to 373 s each on 16 vCPUs (AMD EPYC).", "ωB97X-D3(BJ) relaxations and vibrations, and single points in four functionals, in PySCF, 2 runs (31 to 36 atoms): 4,631 to 10,709 s each on 16 vCPUs (AMD EPYC).", "search over shapes, conformers and spins, with the learned potential OrbMol-v2, 2 runs (6 to 11 atoms): 12 to 20 s each on 4 vCPUs (AMD EPYC).", "ωB97X-D3(BJ) relaxations and vibrations, and single points in four functionals, in PySCF, 2 runs (6 to 11 atoms): 31 to 154 s each on 4 vCPUs (AMD EPYC).", "search for a reaction's path, with the learned potential OrbMol-v2, 2 runs (42 atoms): 3,952 to 4,000 s each on 16 vCPUs (AMD EPYC).", "ωB97X-D3(BJ) saddle search and vibrations, and single points in four functionals, in PySCF (42 atoms): 9,728 s on 32 vCPUs (AMD EPYC)."]}